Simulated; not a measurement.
{"formula": "Zr5ZnGe3", "space_group": "P6_3/mcm", "property": "plasma frequency and Fermi velocity", "method": {"name": "r²SCAN", "program": "The DFT code and BoltzTraP2 26.3.1", "known_error": "In our tests on 28 metals, its plasma frequencies missed the measured ones by 13% in the median and were mostly too high, most of all in the magnets Fe and FeSn, at 1.7 and 2.6 times the measured."}, "notes": ["BoltzTraP2 interpolated the bands from 884 irreducible k-points. The sums over the Fermi surface are at 300 K, without spin–orbit coupling. The plasma frequency is Drude's, unscreened. All electrons are taken to have one mean free path λ, which isn't calculated. Correlations that make electrons heavier are left out."], "values": {"plasma_frequency_eV": 3.05, "rms_fermi_velocity_1e5_m_per_s": 3.27, "resistivity_times_mean_free_path_1e-16_ohm_m2": 18.6, "lowest_plasma_frequency_eV": 2.17, "highest_plasma_frequency_eV": 4.31, "resistivity_times_mean_free_path_along_best_axis_1e-16_ohm_m2": 9.97, "resistivity_times_mean_free_path_along_worst_axis_1e-16_ohm_m2": 32.8}, "structure": {"cell": {"a": 8.291, "c": 5.7}, "sites": [["Zr", "4d", "1/3", "2/3", 0], ["Zr", "6g", 0.276, 0, 0.25], ["Zn", "2b", 0, 0, 0], ["Ge", "6g", 0.6197, 0, 0.25]], "relaxed_in": "r²SCAN", "starting_structure": "a guess, made by putting other elements into another crystal's structure, and relaxing or resizing it with learned potentials"}, "ground_state": {"method": "r²SCAN", "program": "dft", "energy_above_hull_meV_per_atom": 44, "magnetic_order": "none"}, "notes_on_the_results": {"notes": ["The plasma frequency is 2.17 eV in the ab plane and 4.31 along c, with a root mean square of 3.05. On their own k-mesh, these sums have 0.63 states per eV and atom at the Fermi level.", "The resistivity times λ is 32.8 × 10⁻¹⁶ Ω m² in the ab plane and 9.97 along c, with a harmonic mean of 18.6."]}, "run_times": {"this_property": ["r²SCAN single point with band energies, 9 runs (18 atoms, 175 k-points): from 8 s (bands at 35 k-points) to 2.7 min (bands at 884 k-points) on 16 vCPUs, summing to 8.8 min.", "BoltzTraP2, band interpolation and Boltzmann transport, 5 runs (18 atoms, 10 bands): from 3 s (35 irreducible k-points) to 13 s (884 irreducible k-points) on 4 vCPUs (AMD EPYC), summing to 28 s.", "Together these used 2.4 vCPU-hours."]}}